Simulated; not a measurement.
{"formula": "BaAu11Ge", "space_group": "C2/m", "property": "plasma frequency and Fermi velocity", "method": {"name": "r²SCAN", "program": "The DFT code and BoltzTraP2 26.3.1", "known_error": "In our tests on 28 metals, its plasma frequencies missed the measured ones by 13% in the median and were mostly too high, most of all in the magnets Fe and FeSn, at 1.7 and 2.6 times the measured."}, "notes": ["BoltzTraP2 interpolated the bands from 1808 irreducible k-points. The sums over the Fermi surface are at 300 K, without spin–orbit coupling. The plasma frequency is Drude's, unscreened. All electrons are taken to have one mean free path λ, which isn't calculated. Correlations that make electrons heavier are left out."], "values": {"plasma_frequency_eV": 4.09, "rms_fermi_velocity_1e5_m_per_s": 7.08, "resistivity_times_mean_free_path_1e-16_ohm_m2": 22.0, "lowest_plasma_frequency_eV": 3.89, "highest_plasma_frequency_eV": 4.39, "resistivity_times_mean_free_path_along_best_axis_1e-16_ohm_m2": 19.8, "resistivity_times_mean_free_path_along_worst_axis_1e-16_ohm_m2": 23.6}, "structure": {"cell": {"a": 5.559, "b": 13.204, "c": 7.224, "beta": 104.31}, "sites": [["Ba", "2a", 0, 0, 0], ["Au", "2c", 0, 0, 0.5], ["Au", "4e", 0.25, 0.25, 0], ["Au", "8j", 0.0672, 0.3912, 0.2263], ["Au", "8j", 0.1193, 0.1845, 0.3484], ["Ge", "2d", 0, 0.5, 0.5]], "relaxed_in": "r²SCAN", "starting_structure": "a guess, made by putting other elements into a known structure and scaling its cell"}, "ground_state": {"method": "r²SCAN", "program": "dft", "energy_above_hull_meV_per_atom": 42, "magnetic_order": "none"}, "notes_on_the_results": {"notes": ["The plasma frequency is 4.39 eV at 2° from [10−1], 3.96 along b and 3.89 at 17° from [101], with a root mean square of 4.09. On their own k-mesh, these sums have 0.25 states per eV and atom at the Fermi level.", "The resistivity times λ is 19.8 × 10⁻¹⁶ Ω m² at 8° from [10−1], 23.0 along b and 23.6 at 8° from [101], with a harmonic mean of 22.0."]}, "run_times": {"this_property": ["r²SCAN single point with band energies, 9 runs (13 atoms, 160 k-points): from 19 s (bands at 98 k-points) to 50 s (bands at 320 k-points) on 16 vCPUs, summing to 4.1 min.", "BoltzTraP2, band interpolation and Boltzmann transport, 4 runs (13 atoms, 5 bands): from 4 s (98 irreducible k-points) to 20 s (1,808 irreducible k-points) on 4 vCPUs (AMD EPYC), summing to 41 s.", "Together these used 69 vCPU-minutes."]}}